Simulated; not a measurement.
{"material": "amorphous Si₈₃Al₁₇ oxide", "family": "silicate, aluminate and oxynitride glasses", "design": {"Al": 17, "Mg": 0, "Sr": 0, "La": 0, "Y": 0, "Sc": 0, "Ta": 0, "Ti": 0, "nitrogen": 0}, "nominal_atomic_percent": {"Si": 28.47, "Al": 5.83, "O": 65.69}, "method": "One small cell of this glass, which a learned potential quenched from the melt. r²SCAN in the DFT code relaxed the atoms without spin, in a cell whose volume the potential had set, and HSE06 was run on the result. A gap lies between a cell's highest filled and lowest empty levels at Γ, so tail and defect states count. The formation energy is from the elements' crystals and O₂ and N₂ molecules, with no correction. The quench is many orders of magnitude faster than any real melt's, and the glass has no hydrogen or pores, so a deposited film may be denser or lighter. This composition may crystallise or unmix when it is really melted.", "check_against_measurements": "None of these values has been checked against measurements.", "atoms_in_the_cell": {"Al": 4, "O": 52, "Si": 23}, "shows_crystalline_order": false, "formation_energy_ev_per_atom": -2.935, "r2scan_gap_ev": 5.469, "hse06_gap_ev": 6.614, "relaxation": {"converged": true, "steps": 5, "energy_change_ev": -0.061, "largest_force_left_ev_per_angstrom": 0.03}, "structure_from_the_learned_potential": {"cubic_cell_side_angstrom": 10.549, "positions_angstrom": {"Al": [[2.775, 2.013, 3.897], [1.051, 1.958, 5.96], [2.326, 7.818, 5.547], [6.865, 3.388, 1.616]], "O": [[3.625, 5.828, 0.551], [1.599, 6.853, 9.852], [1.702, 3.087, 7.055], [4.616, 9.364, 2.544], [9.07, 8.927, 5.214], [2.527, 1.069, 5.501], [3.712, 6.271, 8.507], [1.162, 2.76, 4.323], [3.755, 3.387, 3.674], [0.683, 7.421, 6.373], [10.074, 2.603, 0.76], [5.515, 7.63, 4.417], [6.925, 10.144, 7.416], [3.426, 6.496, 5.558], [10.202, 5.337, 0.13], [8.245, 4.356, 1.518], [9.11, 3.087, 4.342], [9.002, 6.732, 6.649], [1.627, 1.389, 10.214], [3.09, 9.184, 6.252], [2.116, 4.32, 9.4], [3.023, 0.893, 2.658], [4.179, 2.079, 9.753], [5.491, 8.29, 8.718], [10.035, 1.272, 5.969], [0.081, 5.086, 5.105], [9.968, 9.097, 2.776], [1.938, 9.245, 1.812], [10.059, 8.131, 10.289], [6.348, 2.873, 3.203], [10.461, 2.739, 8.834], [4.899, 0.717, 6.28], [8.619, 0.531, 3.815], [7.874, 9.015, 9.574], [6.266, 2.09, 8.113], [0.215, 5.12, 7.779], [9.802, 9.133, 7.816], [6.603, 2.494, 0.201], [5.49, 4.672, 1.834], [3.552, 10.331, 0.25], [0.627, 7.023, 1.817], [0.117, 4.376, 2.551], [5.938, 0.133, 9.78], [5.722, 6.39, 6.912], [7.383, 1.667, 5.809], [2.967, 0.399, 8.145], [1.54, 8.105, 4.071], [7.292, 8.919, 3.097], [5.893, 5.983, 9.856], [5.739, 7.227, 1.708], [9.832, 0.274, 9.864], [5.513, 5.072, 4.606]], "Si": [[5.015, 6.407, 5.405], [3.067, 0.887, 9.714], [1.026, 3.808, 8.302], [5.214, 3.976, 3.466], [9.679, 8.232, 6.508], [0.885, 8.38, 2.662], [5.782, 8.298, 2.954], [8.703, 9.474, 3.7], [5.218, 5.979, 0.822], [0.302, 6.831, 0.257], [8.779, 1.623, 4.999], [5.27, 6.702, 8.461], [9.437, 9.308, 9.409], [6.53, 9.506, 8.869], [3.313, 10.098, 1.849], [5.773, 1.749, 9.633], [0.054, 1.698, 10.076], [9.784, 4.165, 1.194], [6.378, 1.037, 6.877], [10.501, 3.856, 4.042], [2.767, 5.776, 9.707], [3.409, 0.147, 6.588], [10.416, 5.91, 6.453]]}}, "structure_relaxed_by_dft": {"cubic_cell_side_angstrom": 10.549, "positions_angstrom": {"Al": [[2.803, 2.027, 3.891], [1.076, 1.94, 5.973], [2.326, 7.82, 5.538], [6.86, 3.363, 1.609]], "O": [[3.623, 5.83, 0.551], [1.587, 6.859, 9.879], [1.726, 3.059, 7.08], [4.582, 9.356, 2.547], [9.07, 8.908, 5.211], [2.553, 1.063, 5.501], [3.69, 6.3, 8.508], [1.18, 2.752, 4.341], [3.765, 3.422, 3.695], [0.679, 7.404, 6.371], [10.095, 2.587, 0.76], [5.466, 7.661, 4.435], [6.957, 10.171, 7.432], [3.403, 6.473, 5.533], [10.196, 5.339, 0.167], [8.26, 4.312, 1.549], [9.142, 3.06, 4.347], [9.003, 6.712, 6.641], [1.626, 1.376, 10.165], [3.121, 9.169, 6.254], [2.113, 4.33, 9.393], [3.046, 0.925, 2.634], [4.173, 2.081, 9.786], [5.488, 8.306, 8.677], [10.056, 1.252, 5.985], [0.079, 5.081, 5.093], [9.935, 9.103, 2.764], [1.905, 9.286, 1.814], [10.054, 8.14, 10.308], [6.343, 2.869, 3.2], [10.448, 2.757, 8.832], [4.936, 0.688, 6.251], [8.603, 0.522, 3.843], [7.861, 9.005, 9.581], [6.226, 2.102, 8.105], [0.24, 5.112, 7.757], [9.795, 9.111, 7.814], [6.623, 2.493, 0.177], [5.505, 4.654, 1.805], [3.54, 10.31, 0.24], [0.624, 7.039, 1.843], [0.137, 4.35, 2.55], [5.914, 0.142, 9.762], [5.699, 6.389, 6.909], [7.406, 1.693, 5.832], [3.025, 0.399, 8.136], [1.516, 8.168, 4.086], [7.268, 8.92, 3.11], [5.88, 6.012, 9.851], [5.711, 7.21, 1.739], [9.82, 0.282, 9.831], [5.54, 5.106, 4.571]], "Si": [[4.999, 6.409, 5.397], [3.086, 0.877, 9.706], [1.031, 3.799, 8.3], [5.225, 3.987, 3.455], [9.676, 8.206, 6.503], [0.866, 8.411, 2.673], [5.752, 8.301, 2.967], [8.683, 9.467, 3.705], [5.215, 5.978, 0.822], [0.293, 6.835, 0.284], [8.799, 1.612, 5.025], [5.252, 6.717, 8.453], [9.429, 9.305, 9.405], [6.528, 9.518, 8.863], [3.298, 10.108, 1.84], [5.762, 1.76, 9.63], [0.053, 1.699, 10.053], [9.79, 4.143, 1.204], [6.39, 1.05, 6.882], [10.524, 3.84, 4.042], [2.76, 5.786, 9.721], [3.447, 0.133, 6.577], [10.413, 5.902, 6.445]]}}, "run_times": ["a learned potential's quench at 7 K/ps in LAMMPS, 4 melts to a run, 4 runs (400 to 402 atoms): 3,629 to 4,315 s each on 4 vCPUs (AMD EPYC).", "a learned potential's quench of 6 small cells in LAMMPS (79 atoms): 252 s on 4 vCPUs (AMD EPYC).", "r²SCAN relaxation, 6 runs (79 to 81 atoms): 21 to 43 s each on 16 vCPUs (AMD EPYC, Intel Xeon).", "r²SCAN single point, 6 runs (79 to 81 atoms): 6 to 11 s each on 16 vCPUs (AMD EPYC, Intel Xeon).", "HSE06 single point, 6 runs (79 to 81 atoms): 14 to 33 s each on 16 vCPUs (AMD EPYC, Intel Xeon)."]}